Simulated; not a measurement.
{"film": "amorphous In–Y oxide (In:Y = 5:1)", "defect": "one H in an oxygen vacancy", "series": "Single H atoms in oxygen vacancies in amorphous In–Y oxide (In:Y = 5:1), from site to site", "method": "Plane-wave PAW DFT in our DFT code, at the one k-point (¼, ¼, ¼) and at the film's own fixed lattice. r²SCAN found the structures, with the middle of a smooth cutoff at 330 eV in the searches and then at 540 eV. HSE06, DD-PBE0 and HISS are single points at those structures, at 510 eV. DD-PBE0 has 1/ε∞ = 0.248 of exact exchange, by the film's calculated ε∞, and HISS is a double range-separated hybrid. An even number of electrons was relaxed without spin, and then tested for a lower magnetic state in r²SCAN, but in the hybrids only at saddles with a narrow gap. \"HSE06, relaxed\" is no single point, but has each structure converged again in HSE06. At each charge DFT relaxed starting structures about the site, and for a full shell that stayed there a learned potential proposed more. The lowest form at the site was taken, which needn't be the lowest in the cell. Where hops were searched, it then settled, step by step, into any lower minimum that it reaches with its electrons kept, either over less than 0.2 eV or, if that minimum is no hop away, by a way no higher than its lowest hop. Values are for the settled form unless they say otherwise. Only forms with the H on metal were searched, and a hydroxyl beside trapped electrons may lie lower, as one did by 1.1 eV in r²SCAN in a cell of amorphous SnO₂. Further electrons count as the defect's if a metal within 4.2 Å of the H has a good share of them, so their trap may be a new bond beside it. Some starts at −1 moved metals, an O or the H by 1 to 3 Å to make room for one, and how fast such a form arises is unknown. The learned potential followed up only the first round of those starts, and only where that gave a new or lower form. A hop moves an O or H by over 1.5 Å to another site, or changes what an H is bonded to. It keeps any trapped electrons at every minimum and saddle on its way, and in r²SCAN has a barrier back of at least 0.15 eV. Its barrier is r²SCAN's highest saddle over the start, with no zero-point energy or correction for images. Where it has several, those within 0.1 eV of that one were tested too, and some lower ones, as where its prefactor is large. Its rate adds the waiting time over any of them that lengthens the wait by a quarter or more in some method. An untested one may still be the slowest. A rate is along that one way, and counts no time in any minimum but the start. A hop's end may fall further. A single hop may be undone, so these aren't the activation energies of diffusion. Climbing-image nudged elastic bands (NEBs) ran towards the likeliest neighbouring minima. A saddle was sought at each hump, and any that converged was relaxed down both sides, until saddles, or NEBs with no hump, joined the two ends, or a few rounds had run. The lowest hops found are given, with each sort of end in turn. Rates are from harmonic transition-state theory with quantum modes and no thermal expansion, times Skodje and Truhlar's tunnelling factor for a parabolic barrier. A prefactor is one saddle's rate divided by exp(−barrier/kT), so it includes the zero-point energy, which the barrier leaves out. Every method's rate has r²SCAN's prefactor, in which any other mode within 15 cm⁻¹ of zero counts as 15. The modes are the whole cell's, at the lower cutoff. Structures and charges are r²SCAN's. A metal counts as bonded to O and to H within 2.65 and 2.45 Å for In and 2.95 and 2.7 Å for Y. A bond to O is broken or made if it passes that by 0.15 Å on both sides. Coordinates are in Å from the O, the vacant site, the H or the middle of two H.", "film's_making": "The film is modelled by 6 cubic and periodic cells of 150 atoms, with no surface and no hydrogen of their own. They're fully oxidised (In at +3, Y at +3), so no cation dopes them, and they have no carriers. A learned potential cooled each from a melt, at 30 K/ps from 1,900 to 700 K, at no pressure. Its cations began mixed at random, and cells so small can't show whether they would separate. 2 more of this film's cells were dropped for beginning to crystallise. r²SCAN relaxed the cells to zero pressure, though a cube keeps a shear stress, mostly of 1 to 2 GPa, and aged them: it put a vacancy (neutral, and +2) or a proton at each O, or a hydride beside each metal atom, relaxed, undid that and relaxed again, and kept forms that were over 0.04 eV lower with no O–O or metal–metal bond. A wider search can still find lower ones. A sputtered or ALD film isn't made so, and its structure may differ.", "known_errors": "A random sample of defects was repeated, across some tens of amorphous oxides of In or Sn with various other cations. At the same structures, 55 r²SCAN barriers differed in VASP by 0.04 eV (root mean square; 5% of their mean). Against the RPA at the same structures, 227 barriers differed by 14% of their mean in r²SCAN, 8% in HSE06, 7% in DD-PBE0 and 18% in HISS (root mean squares). On average r²SCAN's were 7% lower, and HISS's 7% higher. The following tests are of the same methods in amorphous In–Ga–Zn oxides, and not in this film. At 34 sites r²SCAN's search was repeated with twice the effort and another seed. Of their 50 lowest barriers, 37 stayed within 0.05 eV. The rest moved by a median of 24%, and three several-fold, mostly as the defect began in another form. At the full cutoff and with opposite finite differences, 12 hops' r²SCAN prefactors moved by 0.08 of a decade (root mean square; 20%), but the harmonic approximation itself wasn't tested. Converged again in cells eight times as large, in r²SCAN at the lower cutoff, 61 barriers moved by 0.10 eV (root mean square; 12% of their mean), and most where the defect rearranges the film widely. Nine more had saddles whose filled level lay over r²SCAN's conduction edge or within 0.3 eV of it, and at least four of those ionised. Even with their electrons kept at the defect, the nine fell by 25% on average (17% in HSE06 at those structures), and two by over 75%.", "lab_check": "Nothing that this method gives for defects in this film has been checked against measurements. Against six measured amorphous oxides with Sn or Mg, HSE06's gaps were on average 31% too narrow, and HISS's and DD-PBE0's 12 and 15% off (root mean squares). What follows is of the same method in oxides of In, Ga and Zn alone. We found no measured barrier or rate that is known to be this defect's, so these values are unchecked. Models of films' anneals and transistors' drift that were built on like calculations have missed their tests against measurements.", "cell": {"atoms": "In50 Y10 O90", "side_Å": 12.64, "film's_density_g/cm³": 6.63}, "site": "cell 5, site 71 (In4), an O that was chosen at random, apart from its cell's others", "charges": [{"charge": "+1", "start": {"vacant_O_site_in_the_perfect_film": {"its_metals_(and_how_many_O_each_has)": "In at 2.11 Å (5 O), In at 2.16 Å (5 O), In at 2.23 Å (6 O), In at 2.38 Å (6 O)", "Bader_charge_e": -1.31, "electron's_potential_energy_over_the_mean_at_O_eV": -0.31}, "hydrogen_is": "H on metal", "hydrogen": [{"nearest_O_Å": 2.715, "its_metals": "In at 1.85 Å (4 O), In at 1.98 Å (4 O)", "Bader_charge_e": -0.45}]}, "search": "50 relaxations at neighbouring places, 46 NEBs and 56 saddles", "hops": [{"hop": "H moves among the metals", "saddles_on_the_way": 1, "H_moves_Å": [3.66], "film's_change": {"furthest_move": "O by 2.06 Å", "move_over_0.5_Å": "8 O and 2 In", "bonds_broken": "8 In–O", "bonds_made": "9 In–O and 2 Y–O"}, "saddle": {"its_unstable_mode_moves_most": "H", "hydrogen": [{"nearest_O_Å": 2.407, "its_metals": "In at 1.86 Å (4 O), Y at 2.47 Å (7 O)", "Bader_charge_e": -0.49}], "atoms_within_3.5_Å_of_the_moving_H_xyz": "H 0.00 0.00 0.00; In 0.54 1.75 -0.34; O -1.22 0.00 2.08; Y -1.17 -2.05 0.72; O 2.43 0.84 -0.40; O -0.23 1.21 -2.34; In 2.33 -1.19 0.58; O -0.55 -2.00 -2.01; O 0.89 -2.70 0.61; In 0.83 -0.55 -2.78; O -0.07 2.58 1.51; O 1.77 -0.63 2.63; In -2.69 1.31 1.35; In 0.42 0.97 3.13; O 2.31 -1.71 -1.75; O -2.98 1.58 -0.77", "imaginary_wavenumber_cm⁻¹": 48}, "end": {"hydrogen_is": "H on metal", "hydrogen": [{"nearest_O_Å": 2.411, "its_metals": "In at 1.79 Å (5 O), In at 2.01 Å (5 O)", "Bader_charge_e": -0.48}]}, "end_over_the_start_eV": {"r²SCAN": 0.41, "HSE06": 0.36, "DD-PBE0": 0.36, "HISS": 0.35, "HSE06, relaxed": 0.34}, "barrier_eV": {"r²SCAN": 0.87, "HSE06": 0.92, "DD-PBE0": 0.91, "HISS": 1.02, "HSE06, relaxed": 0.92}, "barrier's_range_across_methods": {"eV": 0.15, "percent_of_their_mean": 16}, "zero-point_change_eV": -0.04, "rates": {"100 °C": {"prefactor_THz": 70.0, "log10_of_the_rate_per_second": {"r²SCAN": 2.1, "HSE06": 1.5, "DD-PBE0": 1.5, "HISS": 0.0, "HSE06, relaxed": 1.4}, "range_in_decades": 2.0, "H's_rate_over_D's": 1.1}, "250 °C": {"prefactor_THz": 62.0, "log10_of_the_rate_per_second": {"r²SCAN": 5.4, "HSE06": 5.0, "DD-PBE0": 5.0, "HISS": 3.9, "HSE06, relaxed": 4.9}, "range_in_decades": 1.5, "H's_rate_over_D's": 1.0}, "400 °C": {"prefactor_THz": 58.0, "log10_of_the_rate_per_second": {"r²SCAN": 7.2, "HSE06": 6.9, "DD-PBE0": 6.9, "HISS": 6.1, "HSE06, relaxed": 6.8}, "range_in_decades": 1.1, "H's_rate_over_D's": 1.0}}}, {"hop": "from H on metal to a hydroxyl", "saddles_on_the_way": 1, "H_moves_Å": [2.19], "film's_change": {"furthest_move": "O by 1.28 Å", "move_over_0.5_Å": "6 O", "bonds_broken": "4 In–O and 1 Y–O", "bonds_made": "3 In–O"}, "saddle": {"its_unstable_mode_moves_most": "H", "hydrogen": [{"nearest_O_Å": 1.517, "its_metals": "In at 1.99 Å (4 O), In at 2.31 Å (4 O)", "Bader_charge_e": -0.13}], "atoms_within_3.5_Å_of_the_moving_H_xyz": "H 0.00 0.00 0.00; O -1.22 -0.28 0.86; In 0.48 1.62 -1.06; In 1.73 -1.53 0.08; O -0.87 2.42 0.46; In -0.01 0.49 2.60; O 1.31 -1.07 2.09; In -2.69 1.28 0.48; Y -1.78 -2.43 -0.13; O 0.38 -3.05 -0.19; O -0.69 0.96 -2.86", "imaginary_wavenumber_cm⁻¹": 1198}, "end": {"hydrogen_is": "a hydroxyl", "hydrogen": [{"nearest_O_Å": 0.978, "next_O_Å": 1.9, "between_those_O_Å": 2.84, "nearest_O's_metals": "In at 2.10 Å (6 O), Y at 2.21 Å (7 O)", "Bader_charge_e": 0.58}], "trapped_electrons": {"of_the_highest_filled_level": "In with 3 O has 24% (and gains 0.79 e), In with 4 O has 9% (and gains 0.26 e)", "closest_of_those_metals": "In–In at 3.24 Å, against 4.06 in the perfect film"}}, "end_over_the_start_eV": {"r²SCAN": -0.39, "HSE06": -0.66, "DD-PBE0": -0.65, "HISS": -0.56, "HSE06, relaxed": -0.69}, "barrier_eV": {"r²SCAN": 0.89, "HSE06": 0.93, "DD-PBE0": 0.94, "HISS": 1.16, "HSE06, relaxed": 0.94}, "barrier's_range_across_methods": {"eV": 0.27, "percent_of_their_mean": 28}, "zero-point_change_eV": -0.06, "rates": {"100 °C": {"prefactor_THz": 180.0, "log10_of_the_rate_per_second": {"r²SCAN": 2.2, "HSE06": 1.7, "DD-PBE0": 1.5, "HISS": -1.4, "HSE06, relaxed": 1.5}, "range_in_decades": 3.7, "H's_rate_over_D's": 3.2}, "250 °C": {"prefactor_THz": 70.0, "log10_of_the_rate_per_second": {"r²SCAN": 5.3, "HSE06": 4.9, "DD-PBE0": 4.8, "HISS": 2.7, "HSE06, relaxed": 4.8}, "range_in_decades": 2.6, "H's_rate_over_D's": 2.0}, "400 °C": {"prefactor_THz": 49.0, "log10_of_the_rate_per_second": {"r²SCAN": 7.0, "HSE06": 6.7, "DD-PBE0": 6.6, "HISS": 5.0, "HSE06, relaxed": 6.6}, "range_in_decades": 2.0, "H's_rate_over_D's": 1.7}}}, {"hop": "from H on metal to a hydroxyl", "saddles_on_the_way": 1, "H_moves_Å": [2.54], "film's_change": {"furthest_move": "In by 0.67 Å", "move_over_0.5_Å": "1 In and 1 O", "bonds_broken": "2 In–O and 1 Y–O", "bonds_made": "3 In–O"}, "saddle": {"its_unstable_mode_moves_most": "H", "hydrogen": [{"nearest_O_Å": 1.421, "next_O_Å": 2.82, "between_those_O_Å": 3.64, "nearest_O's_metals": "In at 2.11 Å (5 O), In at 2.12 Å (5 O)", "its_metals": "In at 2.01 Å (4 O), In at 2.19 Å (5 O), In at 2.31 Å (5 O)", "Bader_charge_e": -0.06}], "atoms_within_3.5_Å_of_the_moving_H_xyz": "H 0.00 0.00 0.00; O 0.11 -0.87 1.12; In -0.58 1.32 -1.40; In 0.82 -1.96 -0.54; In -1.28 0.56 1.84; In 2.52 0.91 -0.33; O -2.04 1.94 0.25; O -2.75 -0.65 0.65; O 2.68 -1.11 -1.13; O 0.10 2.02 2.43; O 1.76 1.23 -2.34; O 2.79 0.23 1.61; O 1.69 2.88 -0.24; O -0.65 -3.38 -0.56", "imaginary_wavenumber_cm⁻¹": 1183}, "end": {"hydrogen_is": "a hydroxyl", "hydrogen": [{"nearest_O_Å": 1.007, "next_O_Å": 1.59, "between_those_O_Å": 2.58, "nearest_O's_metals": "In at 2.17 Å (5 O), In at 2.24 Å (5 O), In at 2.34 Å (6 O)", "Bader_charge_e": 0.6}], "trapped_electrons": {"of_the_highest_filled_level": "In with 4 O has 25% (and gains 0.79 e), In with 5 O has 10% (and gains 0.29 e)", "closest_of_those_metals": "In–In at 3.28 Å, against 4.06 in the perfect film"}}, "end_over_the_start_eV": {"r²SCAN": -0.36, "HSE06": -0.56, "DD-PBE0": -0.55, "HISS": -0.42, "HSE06, relaxed": -0.55}, "barrier_eV": {"r²SCAN": 1.3, "HSE06": 1.27, "DD-PBE0": 1.28, "HISS": 1.48, "HSE06, relaxed": 1.26}, "barrier's_range_across_methods": {"eV": 0.22, "percent_of_their_mean": 17}, "zero-point_change_eV": -0.06, "rates": {"100 °C": {"prefactor_THz": 180.0, "log10_of_the_rate_per_second": {"r²SCAN": -3.3, "HSE06": -2.9, "DD-PBE0": -3.1, "HISS": -5.8, "HSE06, relaxed": -2.8}, "range_in_decades": 3.0, "H's_rate_over_D's": 3.1}, "250 °C": {"prefactor_THz": 75.0, "log10_of_the_rate_per_second": {"r²SCAN": 1.4, "HSE06": 1.6, "DD-PBE0": 1.5, "HISS": -0.4, "HSE06, relaxed": 1.7}, "range_in_decades": 2.1, "H's_rate_over_D's": 2.0}, "400 °C": {"prefactor_THz": 54.0, "log10_of_the_rate_per_second": {"r²SCAN": 4.0, "HSE06": 4.2, "DD-PBE0": 4.1, "HISS": 2.6, "HSE06, relaxed": 4.3}, "range_in_decades": 1.7, "H's_rate_over_D's": 1.7}}}]}], "note_on_the_runs": "A run of rough relaxations has up to four, with the time of all and the steps of the longest.", "run_times": ["rough r²SCAN relaxations of a search, in our DFT code, 18 runs (150 atoms): 343 to 1,872 s each on 4 vCPUs (AMD EPYC, Intel Xeon).", "rough r²SCAN bands, with their saddles and descents, in our DFT code, 46 runs (150 atoms): 123 to 3,536 s each on 4 vCPUs (AMD EPYC, Intel Xeon).", "r²SCAN saddle search and single point, in our DFT code, 3 runs (150 atoms): 202 to 466 s each on 8 vCPUs (AMD EPYC, Intel Xeon).", "single points in HSE06, DD-PBE0, HISS, with the search for lower states, in our DFT code, 6 runs (150 atoms): 42 to 50 s each on one H100.", "HSE06 saddle search and single point, in our DFT code, 3 runs (150 atoms): 26 to 41 s each on one H100.", "r²SCAN relaxation and single point, in our DFT code, 3 runs (150 atoms): 194 to 322 s each on 8 vCPUs (AMD EPYC, Intel Xeon).", "HSE06 relaxation and single point, in our DFT code, 3 runs (150 atoms): 24 to 25 s each on one H100.", "the whole cell's rough r²SCAN force constants, by finite differences, in our DFT code, 4 runs (150 atoms): 156 to 170 s each on one H100."]}